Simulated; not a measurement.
{"formula": "La8Si5Sb", "space_group": "I-4", "property": "orbital make-up of the electronic states", "method": {"name": "r²SCAN, with Löwdin's projections of the states", "program": "our DFT code", "known_error": "In our tests on 61 crystals, our DFT code and VASP agreed within 0.05 eV on a centre and 1 point on a share nine times in ten, but another choice of orbitals often changes a share by 10 to 60% of itself, and typically moves a centre by 0.1 eV, or by 0.3 for an early metal's d and 0.7 for a metal's p."}, "notes": ["Our DFT code projects the states on free atoms' orbitals, made orthogonal by Löwdin's method, and our own script averages over energy, so counts and shares are approximate.", "A shell's centre is the mean energy of the middle 80% of its filled states, over all its element's atoms, and its marks are the means around their 10% and 90% points. Its count includes its share of the bonds, so a formally empty shell has one too.", "Energies are from the Fermi level, and states are counted down to −12 eV, or −17 for La 5d, Si 3p, Sb 5s and Sb 5p. A shell may have gaps between its marks, so its centre is a mean and needn't be a level. Weight in a distant band can pull a mark far out, and the centre too.", "Densities of states are of both spins, and are converged to about 5%, except beside narrow peaks and in dips. Those at the Fermi level are averaged over about 0.1 eV, so beside a steep edge they take in its tail.", "The rest of the states lies in shells that aren't named, such as most elements' outer s, or in no orbital, as between the atoms. Most metals' empty p shells aren't projected on, so their neighbours' counts and shares take in part of that weight.", "The d shell of La is wide enough to take in part of the neighbours' states, so its weight in the filled states and at the Fermi level can be too high.", "The f shell of La is empty in the free atom, so its count is mixed in from other states, and its weight in the filled states and at the Fermi level depends much on the projection.", "These states are calculated without spin–orbit coupling, which would split Sb 5p."], "values": {"filled_shells": {"La 5d": {"electrons_per_atom": 2.0, "centre_eV": -2.05, "lower_mark_eV": null, "upper_mark_eV": -0.7}, "La 4f": {"electrons_per_atom": 0.1, "centre_eV": -1.37, "lower_mark_eV": -3.9, "upper_mark_eV": -0.6}, "Si 3p": {"electrons_per_atom": 3.0, "centre_eV": -1.55, "lower_mark_eV": -2.6, "upper_mark_eV": -0.8}, "Sb 5s": {"electrons_per_atom": 1.5, "centre_eV": -9.33, "lower_mark_eV": -9.4, "upper_mark_eV": -8.8}, "Sb 5p": {"electrons_per_atom": 3.6, "centre_eV": -2.57, "lower_mark_eV": -3.2, "upper_mark_eV": -1.3}}, "states_at_the_fermi_level_per_eV_per_atom": 0.71, "mean_states_per_eV_per_atom_in_ranges_from_the_fermi_level": {"−1.5 to 0 eV": 0.74, "−0.3 to 0 eV": 0.24, "0 to 0.3 eV": 1.02, "0 to 1.5 eV": 1.01}, "shares_at_the_fermi_level_percent": {"La 5d": 82, "La 4f": 6, "Si 3p": 6, "Sb 5p": 1, "the rest": 5}, "states_at_the_fermi_level_per_eV_per_atom_of_its_element": {"La 5d": 1.03, "La 4f": 0.071, "Si 3p": 0.11, "Sb 5s": 0.007, "Sb 5p": 0.072}}, "structure": {"cell": {"a": 9.427, "c": 9.383}, "sites": [["La", "8g", 0.0657, 0.3134, 0.9373], ["La", "8g", 0.0695, 0.1723, 0.3115], ["Si", "2a", 0, 0, 0], ["Si", "8g", 0.1263, 0.2492, 0.6242], ["Sb", "2c", 0, 0.5, 0.25]], "relaxed_in": "r²SCAN", "starting_structure": "a guess, made by putting other elements into another crystal's structure, and relaxing or resizing it with learned potentials"}, "ground_state": {"method": "r²SCAN", "program": "our DFT code", "energy_above_hull_meV_per_atom": 4, "magnetic_order": "none"}, "notes_on_the_results": {"notes": ["Part of La 5d lies far down, among the s bands, which pull its lower mark down to −6.0 eV, so that isn't given as a value.", "Within 1.5 eV of the Fermi level the density of states, per eV and atom and averaged over about 0.1 eV, is highest (1.69) at the upper end of that range. Within 1.5 eV of the Fermi level it is lowest (0.017) at −0.35 eV."]}, "run_times": {"this_property": ["Our DFT code, r²SCAN single point with density of states (14 atoms, 6×6×6 k-mesh, 10×10×10 k-mesh for the density of states): 97 s on 16 vCPUs (AMD EPYC)."]}}